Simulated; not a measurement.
{"material": "I4/mmm TiAl₃(101) on P6₃mc ZnS(10-10) [4H polytype]", "family": "metals on semiconductors and insulators", "design": {"substrate": "ZnS P6_3mc", "film": "TiAl3", "fit": 1}, "method": "One abrupt interface between two stoichiometric slabs in vacuum, at 0 K, with the film strained to the substrate. Indices are on the axes of each space group's standard setting. Each crystal was relaxed beforehand in r²SCAN+rVV10 in VASP. The learned potential PET-MAD ranked its faces and endings, and with D3 chose the arrangement, and but for magnetic metals and some other magnets set the film's thinning and inner displacements and each slab's far face, which DFT holds as they are. r²SCAN+rVV10 in our DFT code (PAW, 480 eV, dipole correction) relaxed up to 6 Å on each side of the interface, and the same atoms of each slab alone, for up to three pairs of endings. The values are those of the pair with the highest work of separation less the cost of its two cuts, which is the potential's less what the bare slabs gain in DFT. Band edges are those of the unstrained bulk crystals in HSE06, plus any spin–orbit shift from r²SCAN in VASP, lined up by the atoms' potentials in each slab's middle, and followed to the interface along any field there.", "check_against_measurements": {"summary": "The barriers were compared with published measurements on 249 pairs, whatever face was measured and with a pair's two barriers related by its measured gap, and were 0.45 eV off for electrons and 0.53 for holes (root mean square), with the largest misses on wide gaps. Their differences between two substrates under one metal beat predicting none, though for electrons only narrowly without the gaps of over 5 eV, but those between two metals on one substrate didn't: they were 0.44 eV off against 0.38, though 70% of those measured at 0.2 eV or more had the right sign. The works were compared with those of 62 pairs, mostly from liquid drops on ceramics or glass and then raised by 28% (the median by which the solid metals' calculated surface energies exceed their liquids' measured surface tensions), and were 0.76 J/m² too high on average, most of all on nitrides, SiC and diamond, and their differences were worse than predicting none (1.04 against 0.54 J/m²). The dipole is unchecked. Where two metals' barriers were calculated to differ by 0.65 eV or more, the measured difference was typically a third of that, so a ranking of metals is the calculation's, and may not hold in real contacts. The 25 electron barriers that were calculated at 0.6 eV or less, with 1.5 eV or more for holes, were 0.5 eV too low on average. About a fifth of the library was added after this comparison: most of its magnets, ordered alloys and semimetals, every crystal of over 24 atoms, and those with Pr, Nd or a noble gas. Eleven electron barriers with those metals, seven of them Cr's, were then 0.77 eV off, or 0.43 without Cr on BN, which was 2.2 eV too low. Three more were stopped unfinished.", "properties": {"electron barrier": {"bar": "missed, with an error in a change of substrate of 0.63 eV, against a bar of 0.40 and 1.31 for predicting no change", "least_change_taken_as_resolved": "0.65 eV"}, "hole barrier": {"bar": "missed, with an error in a change of substrate of 0.80 eV, against a bar of 0.40 and 1.71 for predicting no change", "least_change_taken_as_resolved": "0.8 eV"}}, "failed": {"a barrier's change between two metals on one substrate": "an error of 0.44 eV, against a bar of 0.40 and 0.38 for predicting no change", "work of separation": "an error in a change of 1.04 J/m², against a bar of 0.45 and 0.54 for predicting no change"}}, "known_limit": "Against measurements of liquid metals on crystals with a gap, this method's works of separation did worse than predicting no change. They are those of ideal, clean faces, and can be many times the measured ones, above all on diamond, SiC and nitrides.", "warnings": ["Nothing tests how far the two crystals would react in time, or whether this interface could be grown. Other faces, endings or oxygen contents can give very different values."], "caution": "Some of these results are doubtful; see the notes after them.", "substrate": {"formula": "ZnS", "space_group": "P6_3mc", "lattice_lengths_A": [3.796, 3.796, 12.425], "face": "(10-10)", "cells_in_the_ending": 1, "outer_planes_before_relaxing": "ZnS, Zn₂S₂ at 1.1 Å, ZnS at 2.2 Å", "on_the_relaxed_bare_face": "each element's outermost atom lies at a depth of 0.0 Å for S and 0.7 Å for Zn", "hse06_gap_eV": 3.44, "r2scan_rvv10_gap_without_spin_orbit_coupling_eV": 2.73, "spin_orbit_coupling_included": true, "bare_ionisation_energy_eV": 6.83, "bare_electron_affinity_eV": 3.39}, "film": {"formula": "TiAl3", "space_group": "I4/mmm", "lattice_lengths_A": [3.816, 3.816, 8.548], "face": "(101)", "cells_in_the_ending": 1, "outer_planes_before_relaxing": "Al, Ti at 0.9 Å, Al at 1.7 Å, Al at 2.6 Å", "on_the_relaxed_bare_face": "each element's outermost atom lies at a depth of 0.0 Å for Al and 0.7 Å for Ti", "note": "The lattice lengths are the unstrained crystal's, and the bare levels the strained film's.", "bare_work_function_eV": 4.41}, "fit": "5 cells of TiAl₃(101) on 2 of ZnS(10-10), with [1-3-1] along [1-210], in 94.3 Å² and 176 atoms; the film is strained by +2.9% and +2.6% in the plane and −1.4% along its normal", "values": {"electron_barrier_eV": 1.22, "hole_barrier_eV": 2.22, "work_of_separation_J_per_m2": 1.63, "shortest_distance_across_A": 2.33, "interface_dipole_eV": -0.2}, "standard_errors": {}, "definitions": {"electron_barrier_eV": "The substrate's conduction edge less the Fermi level.", "hole_barrier_eV": "The Fermi level less the substrate's valence edge.", "work_of_separation_J_per_m2": "The energy to part the interface into two relaxed slabs, with the film still strained.", "shortest_distance_across_A": "The shortest distance between an atom of the substrate and one of the film.", "interface_dipole_eV": "How far joining raises the film's levels against the substrate's, from where a common vacuum level puts them."}, "search": ["the learned potential PET-MAD, with D3's dispersion, relaxed 32 placings of 2 pairs of endings, and has a work of separation of 1.63 J/m² for this one", "ZnS ends, before relaxing and in one cell of its face, in ZnS, Zn₂S₂ at 1.1 Å, ZnS at 2.2 Å", "TiAl₃ ends, before relaxing and in one cell of its face, in Al, Ti at 0.9 Å, Al at 1.7 Å, Al at 2.6 Å", "this ZnS is the 4H polytype, with four planes of anions to a repeat"], "other_endings": ["in the same DFT with TiAl₃ ending in Al, Al at 0.9 Å, Ti at 1.7 Å, Al at 2.6 Å, which ranks 0.59 J/m² behind: electron barrier 1.40 eV, hole barrier 2.04 eV, dipole −0.61 eV and work of separation 1.04 J/m², with a bare work function of 4.18 eV for TiAl₃ and Al–S nearest across (its joined cell's furthest atom, of Zn, moved 1.65 Å; less sure, for a rearranged joined cell)"], "bonding": "shortest distance across 2.33 Å (Al–S, the film's atom first); contacts within 1.17 times their covalent radii and 0.7 Å of both atoms' shortest: Al–S 5.3 per nm² at 2.33–2.49 Å, Ti–S 4.2 per nm² at 2.45–3.06 Å, Al–Zn 5.3 per nm² at 2.51–2.68 Å, Ti–Zn 6.4 per nm² at 2.71–3.14 Å", "structure": {"cell_A": [[7.592, 0.0, 0.0], [0.0, 12.425, 0.0], [0.0, 0.0, 46.08]], "symbols": "Zn S Zn Zn S S Zn S Zn S Zn Zn S S Zn S Zn S Zn Zn S S Zn S Zn S Zn Zn S S Zn S Zn S Zn Zn S S Zn S Zn S Zn Zn S S Zn S Zn S Zn Zn S S Zn S Zn S Zn Zn S S Zn S Zn S Zn Zn S S Zn S Zn S Zn Zn S S Zn S Zn S Zn Zn S S Zn S Zn S Zn Zn S S Zn S Al Al Ti Al Al Al Ti Al Al Al Ti Al Al Al Ti Al Al Al Ti Al Al Al Ti Al Al Al Ti Al Al Al Ti Al Al Al Ti Al Al Al Ti Al Al Al Ti Al Al Al Ti Al Al Al Ti Al Al Al Ti Al Al Al Ti Al Al Al Ti Al Al Al Ti Al Al Al Ti Al Al Al Ti Al Al Al Ti Al", "substrate_atoms": 96, "positions_from_the_learned_potential_A": [[7.59, 2.66, 7.44], [7.59, 0.62, 6.76], [1.89, 12.23, 7.82], [1.89, 6.01, 8.56], [1.9, 9.95, 7.89], [1.9, 3.84, 7.99], [3.79, 9.54, 9.03], [3.79, 7.03, 9.14], [1.9, 2.98, 10.27], [1.9, 0.69, 10.14], [7.59, 12.41, 11.29], [0.0, 6.2, 11.35], [7.59, 10.08, 11.31], [7.59, 3.87, 11.28], [1.9, 9.32, 12.39], [1.9, 6.99, 12.39], [0.0, 3.11, 13.49], [0.0, 0.78, 13.49], [1.9, 12.42, 14.59], [1.9, 6.21, 14.59], [1.9, 10.1, 14.59], [1.9, 3.89, 14.59], [3.8, 9.32, 15.68], [3.8, 6.99, 15.68], [1.9, 3.11, 16.78], [1.9, 0.78, 16.78], [0.0, 12.42, 17.87], [0.0, 6.21, 17.87], [0.0, 10.1, 17.87], [0.0, 3.89, 17.87], [1.9, 9.32, 18.97], [1.9, 6.99, 18.97], [0.0, 3.11, 20.06], [0.0, 0.78, 20.06], [1.9, 0.05, 21.2], [1.89, 6.15, 21.11], [1.91, 10.14, 21.13], [1.87, 3.84, 21.23], [3.78, 9.33, 22.2], [3.79, 7.01, 22.13], [1.71, 3.1, 23.47], [1.92, 0.79, 23.41], [0.06, 12.39, 24.58], [0.06, 6.16, 24.34], [0.33, 10.05, 24.39], [7.45, 3.89, 24.76], [3.7, 0.07, 24.79], [1.96, 7.0, 25.47], [3.8, 2.66, 7.44], [3.79, 0.62, 6.76], [5.69, 12.23, 7.82], [5.69, 6.01, 8.56], [5.69, 9.95, 7.89], [5.69, 3.84, 7.99], [7.59, 9.54, 9.03], [7.59, 7.03, 9.14], [5.69, 2.98, 10.27], [5.69, 0.69, 10.14], [3.79, 12.41, 11.29], [3.8, 6.2, 11.35], [3.8, 10.08, 11.31], [3.8, 3.87, 11.28], [5.69, 9.32, 12.39], [5.69, 6.99, 12.39], [3.8, 3.11, 13.49], [3.8, 0.78, 13.49], [5.69, 12.42, 14.59], [5.69, 6.21, 14.59], [5.69, 10.1, 14.59], [5.69, 3.89, 14.59], [7.59, 9.32, 15.68], [7.59, 6.99, 15.68], [5.69, 3.11, 16.78], [5.69, 0.78, 16.78], [3.8, 12.42, 17.87], [3.8, 6.21, 17.87], [3.8, 10.1, 17.87], [3.8, 3.89, 17.87], [5.69, 9.32, 18.97], [5.69, 6.99, 18.97], [3.8, 3.11, 20.06], [3.8, 0.78, 20.06], [5.7, 0.01, 21.17], [5.7, 6.17, 21.12], [5.72, 10.1, 21.18], [5.7, 3.86, 21.19], [0.05, 9.29, 22.16], [0.01, 6.97, 22.2], [5.71, 3.09, 23.39], [5.71, 0.74, 23.4], [5.63, 1.14, 26.1], [3.78, 6.22, 24.27], [3.79, 10.07, 24.41], [3.72, 3.93, 24.38], [5.95, 9.52, 25.35], [5.66, 7.18, 25.3], [1.17, 6.56, 39.32], [1.64, 9.09, 38.6], [6.5, 9.33, 37.8], [0.66, 7.19, 36.84], [0.91, 9.98, 36.04], [2.69, 7.79, 35.19], [7.48, 8.13, 34.34], [1.66, 5.96, 33.47], [1.91, 8.75, 32.62], [6.7, 9.05, 31.8], [0.89, 6.93, 30.91], [1.09, 9.78, 30.11], [2.88, 7.57, 29.17], [0.19, 8.07, 28.3], [4.95, 8.31, 27.57], [2.09, 9.31, 25.94], [4.2, 9.04, 39.32], [4.67, 11.57, 38.6], [1.95, 11.81, 37.8], [3.69, 9.67, 36.84], [3.94, 0.04, 36.04], [5.73, 10.28, 35.19], [2.92, 10.61, 34.34], [4.69, 8.44, 33.47], [4.95, 11.23, 32.62], [2.16, 11.57, 31.8], [3.89, 9.39, 30.89], [4.11, 12.17, 30.04], [5.97, 10.04, 29.33], [2.93, 10.3, 28.28], [0.14, 10.77, 27.38], [4.96, 11.13, 26.98], [2.69, 1.59, 39.32], [3.15, 4.12, 38.6], [0.43, 4.36, 37.8], [2.17, 2.22, 36.84], [2.43, 5.01, 36.04], [4.21, 2.82, 35.19], [1.41, 3.16, 34.34], [3.18, 0.99, 33.47], [3.43, 3.78, 32.62], [0.65, 4.09, 31.84], [2.4, 1.94, 30.89], [2.62, 4.75, 30.11], [4.46, 2.59, 29.25], [1.67, 2.96, 28.26], [6.5, 3.32, 27.49], [3.79, 3.41, 26.65], [7.24, 11.53, 39.32], [0.12, 1.63, 38.6], [4.98, 1.87, 37.8], [6.73, 12.16, 36.84], [6.98, 2.53, 36.04], [1.17, 0.34, 35.19], [5.96, 0.67, 34.34], [0.14, 10.93, 33.47], [0.4, 1.29, 32.62], [5.19, 1.61, 31.77], [6.96, 11.9, 30.98], [7.24, 2.3, 30.08], [1.34, 0.06, 29.22], [6.18, 0.47, 28.53], [3.36, 0.8, 27.57], [0.58, 1.06, 26.81], [5.72, 4.07, 39.32], [6.19, 6.6, 38.6], [3.47, 6.84, 37.8], [5.21, 4.7, 36.84], [5.46, 7.5, 36.04], [7.24, 5.31, 35.19], [4.44, 5.64, 34.34], [6.21, 3.47, 33.47], [6.47, 6.26, 32.62], [3.68, 6.61, 31.75], [5.43, 4.44, 30.93], [5.73, 7.21, 29.99], [7.54, 4.95, 29.38], [4.47, 5.34, 28.35], [1.74, 5.74, 27.57], [6.6, 6.09, 27.15]], "relaxed_positions_A": [[7.59, 2.66, 7.44], [7.59, 0.62, 6.76], [1.89, 12.23, 7.82], [1.89, 6.01, 8.56], [1.9, 9.95, 7.89], [1.9, 3.84, 7.99], [3.79, 9.54, 9.03], [3.79, 7.03, 9.14], [1.9, 2.98, 10.27], [1.9, 0.69, 10.14], [7.59, 12.41, 11.29], [0.0, 6.2, 11.35], [7.59, 10.08, 11.31], [7.59, 3.87, 11.28], [1.9, 9.32, 12.39], [1.9, 6.99, 12.39], [0.0, 3.11, 13.49], [0.0, 0.78, 13.49], [1.9, 12.42, 14.59], [1.9, 6.21, 14.59], [1.9, 10.1, 14.59], [1.9, 3.89, 14.59], [3.8, 9.32, 15.68], [3.8, 6.99, 15.68], [1.9, 3.11, 16.78], [1.9, 0.78, 16.78], [0.0, 12.42, 17.87], [0.0, 6.21, 17.87], [0.0, 10.1, 17.87], [0.0, 3.89, 17.87], [1.9, 9.32, 18.97], [1.9, 6.99, 18.97], [0.0, 3.11, 20.06], [0.0, 0.78, 20.06], [1.9, 0.05, 21.2], [1.89, 6.14, 21.12], [1.9, 10.14, 21.12], [1.87, 3.84, 21.21], [3.78, 9.32, 22.18], [3.79, 6.99, 22.13], [1.71, 3.08, 23.46], [1.91, 0.77, 23.4], [0.05, 12.39, 24.61], [0.02, 6.14, 24.28], [0.36, 10.04, 24.46], [7.46, 3.88, 24.69], [3.63, 0.04, 24.88], [1.93, 6.96, 25.4], [3.8, 2.66, 7.44], [3.79, 0.62, 6.76], [5.69, 12.23, 7.82], [5.69, 6.01, 8.56], [5.69, 9.95, 7.89], [5.69, 3.84, 7.99], [7.59, 9.54, 9.03], [7.59, 7.03, 9.14], [5.69, 2.98, 10.27], [5.69, 0.69, 10.14], [3.79, 12.41, 11.29], [3.8, 6.2, 11.35], [3.8, 10.08, 11.31], [3.8, 3.87, 11.28], [5.69, 9.32, 12.39], [5.69, 6.99, 12.39], [3.8, 3.11, 13.49], [3.8, 0.78, 13.49], [5.69, 12.42, 14.59], [5.69, 6.21, 14.59], [5.69, 10.1, 14.59], [5.69, 3.89, 14.59], [7.59, 9.32, 15.68], [7.59, 6.99, 15.68], [5.69, 3.11, 16.78], [5.69, 0.78, 16.78], [3.8, 12.42, 17.87], [3.8, 6.21, 17.87], [3.8, 10.1, 17.87], [3.8, 3.89, 17.87], [5.69, 9.32, 18.97], [5.69, 6.99, 18.97], [3.8, 3.11, 20.06], [3.8, 0.78, 20.06], [5.69, 0.02, 21.19], [5.69, 6.16, 21.12], [5.72, 10.1, 21.18], [5.69, 3.85, 21.19], [0.05, 9.3, 22.21], [0.0, 6.98, 22.17], [5.71, 3.04, 23.4], [5.68, 0.71, 23.42], [5.64, 1.15, 26.12], [3.81, 6.2, 24.27], [3.76, 10.04, 24.37], [3.72, 3.91, 24.37], [5.91, 9.53, 25.32], [5.67, 7.17, 25.3], [1.15, 6.61, 39.39], [1.62, 9.14, 38.66], [6.49, 9.38, 37.86], [0.64, 7.24, 36.9], [0.89, 10.03, 36.1], [2.68, 7.84, 35.26], [7.47, 8.18, 34.41], [1.64, 6.01, 33.54], [1.9, 8.8, 32.69], [6.68, 9.1, 31.84], [0.9, 6.96, 30.93], [1.09, 9.81, 30.16], [2.91, 7.6, 29.18], [0.21, 8.09, 28.33], [4.98, 8.35, 27.57], [2.17, 9.23, 25.97], [4.19, 9.09, 39.39], [4.66, 11.62, 38.66], [1.93, 11.86, 37.86], [3.68, 9.72, 36.9], [3.93, 0.09, 36.1], [5.71, 10.33, 35.26], [2.91, 10.66, 34.41], [4.68, 8.49, 33.54], [4.94, 11.28, 32.69], [2.15, 11.61, 31.84], [3.89, 9.43, 30.94], [4.13, 12.19, 30.08], [6.0, 10.07, 29.34], [2.94, 10.31, 28.29], [0.14, 10.79, 27.31], [4.99, 11.14, 27.02], [2.67, 1.64, 39.39], [3.14, 4.17, 38.66], [0.42, 4.4, 37.86], [2.16, 2.27, 36.9], [2.41, 5.06, 36.1], [4.2, 2.87, 35.26], [1.39, 3.21, 34.41], [3.16, 1.04, 33.54], [3.42, 3.83, 32.69], [0.63, 4.13, 31.89], [2.39, 1.97, 30.93], [2.64, 4.78, 30.16], [4.46, 2.59, 29.29], [1.7, 2.98, 28.28], [6.48, 3.32, 27.53], [3.81, 3.37, 26.64], [7.23, 11.58, 39.39], [0.1, 1.68, 38.66], [4.97, 1.92, 37.86], [6.72, 12.21, 36.9], [6.97, 2.58, 36.1], [1.16, 0.39, 35.26], [5.95, 0.72, 34.41], [0.13, 10.98, 33.54], [0.38, 1.34, 32.69], [5.18, 1.65, 31.83], [6.95, 11.94, 31.03], [7.24, 2.31, 30.12], [1.34, 0.06, 29.23], [6.19, 0.48, 28.55], [3.38, 0.8, 27.61], [0.6, 1.1, 26.82], [5.71, 4.12, 39.39], [6.18, 6.65, 38.66], [3.45, 6.89, 37.86], [5.2, 4.75, 36.9], [5.45, 7.55, 36.1], [7.23, 5.36, 35.26], [4.43, 5.69, 34.41], [6.2, 3.52, 33.54], [6.46, 6.31, 32.69], [3.68, 6.66, 31.81], [5.42, 4.47, 30.96], [5.73, 7.24, 30.02], [7.57, 4.94, 29.38], [4.49, 5.32, 28.38], [1.78, 5.81, 27.57], [6.59, 6.12, 27.2]], "largest_force_eV_per_A": 0.029}, "notes_on_the_results": {"warnings": ["The joined cell has rearranged, moving an atom of Zn in ZnS by 3.7 Å, and another search could end elsewhere.", "The crystals have begun to react or mix, and the values include that. These atoms have lost at least half of their shortest bonds to their own crystal, and are bonded to the other: 1 Zn of ZnS (from S to Al)."]}, "run_times": ["structure search with the learned potential PET-MAD and D3 (176 atoms): 366 s on 16 vCPUs (AMD EPYC).", "r²SCAN+rVV10 potentials and edges of a bulk crystal in our DFT code (8 atoms): 7 s on 16 vCPUs (AMD EPYC).", "HSE06 band edges of a bulk crystal in our DFT code (8 atoms): 20 s on 16 vCPUs (Intel Xeon).", "r²SCAN+rVV10 relaxation of a slab in our DFT code, 5 runs (80 to 176 atoms): 46 to 744 s each on 16 vCPUs (Intel Xeon).", "r²SCAN+rVV10 single point of a slab in our DFT code, 2 runs (176 atoms): 196 to 336 s each on 60 vCPUs (AMD EPYC, Intel Xeon).", "r²SCAN+rVV10 single point of a slab in our DFT code, 3 runs (80 to 96 atoms): 65 to 81 s each on 16 vCPUs (AMD EPYC, Intel Xeon)."]}